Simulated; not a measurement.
{"formula": "La4FeOS6", "space_group": "P6_3mc", "property": "effective masses", "method": {"name": "r²SCAN without spin–orbit coupling or phonons, as the bare bands' conductivity masses, averaged over each edge's carriers at 300 K", "program": "The DFT code and BoltzTraP2 26.3.1"}, "notes": ["A carrier's mass is the harmonic mean over directions.", "The distance to the next band is the least at one k-point, among the states within 0.1 eV of the edge.", "The masses are averaged over magnetic domains.", "A density-of-states mass is that of one band with both spins which would hold as many carriers.", "The moments are held in their order, which a real crystal may have lost at 300 K. Another order, even of nearly the same energy, can halve or double a heavy mass.", "Values are capped at 50 mₑ. A heavier mass is only rough, and the interpolation's noise can make it far too light.", "Coordinates of k are in the reciprocal axes of the conventional cell.", "The remaining notes are on the crystal's structure and ground state.", "r²SCAN can choose the wrong magnetic order, or give one to a crystal that really has none."], "caution": "Some of these results are doubtful; see the notes after them.", "structure": {"cell": {"a": 9.49, "c": 6.824}, "sites": [["La", "2b", "1/3", "2/3", 0], ["La", "6c", 0.1967, 0.8033, 0.466], ["Fe", "2a", 0, 0, 0.2824], ["O", "2b", "1/3", "2/3", 0.3449], ["S", "6c", 0.1198, 0.8802, 0.0683], ["S", "6c", 0.4698, 0.5302, 0.7458]], "relaxed_in": "r²SCAN", "starting_structure": "a guess, made by putting other elements into a known structure and scaling its cell"}, "values": {"electron_mass_mₑ": 6.4, "electron_masses_by_direction_mₑ": {"in the ab plane": "over 50", "along c": 2.2}, "electron_density_of_states_mass_mₑ": 6.0, "effective_density_of_conduction_states_at_300_K_per_cm3": 3.7e+20, "conduction_bottom_at": "M", "distance_to_the_next_conduction_band_of_its_spin_eV": 0.0, "distance_to_the_conduction_bottom_of_the_other_spin_eV": 1.54, "hole_mass_mₑ": 23, "hole_masses_by_direction_mₑ": {"in the ab plane": "over 50", "along c": 11}, "hole_density_of_states_mass_mₑ": 10, "effective_density_of_valence_states_at_300_K_per_cm3": 8.2e+20, "valence_top_at": "L", "distance_to_the_next_valence_band_of_its_spin_eV": 0.0, "distance_to_the_valence_top_of_the_other_spin_eV": 0.55}, "ground_state": {"method": "r²SCAN", "program": "dft", "energy_above_hull_meV_per_atom": 32, "magnetic_order": "ferromagnetic", "kind_of_order_is_decided_in_this_method": false}, "notes_on_the_results": {"notes": ["Electrons, whose edge lies at M: 250 mₑ in the ab plane and 2.17 along c, with a harmonic mean of 6.40. Their density-of-states mass, that of one band with both spins which would hold as many carriers as all their valleys do, is 5.98 mₑ. At the edge's own wavevector, the next band of its spin lies 0.21 eV higher. Among the states within 0.1 eV of the edge, that vertical distance falls to zero. The other spin's edge lies about 1.54 eV higher.", "Holes, whose edge lies at L: 51 mₑ in the ab plane and 11.0 along c, with a harmonic mean of 23.0. Their density-of-states mass, that of one band with both spins which would hold as many carriers as all their valleys do, is 10.2 mₑ. At the edge's own wavevector, the next band of its spin lies 0.05 eV lower. Among the states within 0.1 eV of the edge, that vertical distance falls to zero. The other spin's edge lies about 0.55 eV lower.", "HSE06 puts the valence top near k = (0.33, 0, 0.33), so the holes' masses may differ from these.", "The gap of these bands, 0.78 eV, is well under HSE06's, 2.63, but HSE06 can overstate the gaps of such compounds, so either may be the nearer.", "The remaining notes are on the crystal's structure and ground state.", "Another structure of this formula, one built by analogy with a form of Nd₄FeOS₆, in space group P3m1, lies 5 meV per atom below the crystal.", "The magnetic order is undecided, since an order that lay near or below parallel spins in rougher runs has no final run on this structure.", "A distortion to a lower symmetry strains the crystal by up to 1.0% and shifts atoms by up to 0.09 Å, which is averaged out in the structure that is given.", "Without a U, the gap in r²SCAN of a compound with moments on an open d shell can be several times too narrow."], "on_the_method": {"known_error": "We have no test on magnets or on bands as narrow as its electrons' and holes', whose masses depend strongly on the functional, and whose real carriers often hop as small polarons."}}, "run_times": {"this_property": ["r²SCAN single point with band energies, 6 runs (24 atoms, 80 k-points, spin-polarised): from 49 s (bands at 1 k-point) to 4.7 min (bands at 320 k-points) on 16 vCPUs (AMD EPYC), summing to 17 min.", "BoltzTraP2, band interpolation and Boltzmann transport (24 atoms, 5 bands, 490 irreducible k-points): 4 s on 4 vCPUs (AMD EPYC).", "Together these used 4.7 vCPU-hours."]}}